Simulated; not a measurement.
{"formula": "EuBiO2(NO3)", "space_group": "Cm", "property": "magnetic ground state among collinear orders", "method": {"name": "r²SCAN", "program": "dft", "known_error": "On compounds whose moments are Eu's in our tests, it told rightly whether a magnet has a net moment or is an antiferromagnet in 40 of 65, gave a net moment to 25 of the 51 antiferromagnets, and gave moments to all 6 that have no magnetic order. Its competing phases and elements may have used any of our builds. Put on one zero, their energies agreed within 0.13 meV per atom in nine of ten, but about one magnetic run in fifty ended in another state."}, "notes": ["The moments are spins alone, and a site's is that within a sphere whose radius is about 0.4 of its atom's shortest bond.", "A label such as N1 counts that element's sites, in the structure's order.", "The values with spin–orbit coupling rest on a further run, with no atom moved and the spins started along c. All the others leave it out.", "The polarisation is averaged over about 0.1 eV.", "r²SCAN can make the volume of a compound of divalent Eu 5% too small.", "r²SCAN can choose the wrong magnetic order in a metal."], "caution": "Some of these results are doubtful; see the notes after them.", "structure": {"cell": {"a": 5.626, "b": 14.029, "c": 5.694, "beta": 90.39}, "sites": [["Eu", "4b", 0, 0.1544, 0], ["Bi", "4b", 0.0016, 0.3242, 0.4961], ["N", "2a", 0.485, 0, 0.0237], ["N", "2a", 0.9837, 0, 0.5203], ["O", "2a", 0.0587, 0, 0.7332], ["O", "2a", 0.2861, 0, 0.1293], ["O", "4b", 0.084, 0.421, 0.9756], ["O", "4b", 0.2494, 0.2478, 0.7329], ["O", "4b", 0.2482, 0.2481, 0.2597], ["O", "4b", 0.4456, 0.4214, 0.4191]], "relaxed_in": "r²SCAN", "starting_structure": "a guess, made by putting other elements into another crystal's structure, and relaxing or resizing it with learned potentials"}, "values": {"magnetic_order": "ferromagnetic", "kind_of_order_is_decided_in_this_method": false, "net_moment_μB_per_formula_unit": 7.0, "magnetisation_T": 0.73, "site_moments_μB": {"Eu": 6.49, "N1": 0.12, "N2": 0.1}, "spin_polarisation_at_fermi_level_percent": 100, "whole_band_gap_of_the_insulating_spin_eV": 3.07, "with_spin_orbit": {"sizes_of_spin_moments_μB": {"Eu": 6.45}, "net_spin_moment_μB_per_formula_unit": 6.97}, "without_it_on_the_same_k_points": {"sizes_of_spin_moments_μB": {"Eu": 6.49}, "net_spin_moment_μB_per_formula_unit": 7.0}, "list_of_orders": [{"order": "parallel spins", "energy_meV_per_magnetic_atom": 0}, {"order": "spins opposed in all of the Eu–Eu pairs at 3.89 Å, none at 4.33 Å and none at 5.69 Å", "energy_meV_per_magnetic_atom": 1.9}, {"order": "spins opposed in half of the Eu–Eu pairs at 3.89 Å, none at 4.33 Å and none at 5.69 Å", "energy_meV_per_magnetic_atom": 7.2}, {"order": "spins opposed in 1/4 of the Eu–Eu pairs at 3.89 Å, half at 4.33 Å and none at 5.69 Å", "energy_meV_per_magnetic_atom": 7.8}]}, "ground_state": {"method": "r²SCAN", "program": "dft", "energy_above_hull_meV_per_atom": 34}, "notes_on_the_results": {"notes": ["By their coarse meshes of k-points, the list's energies can be several meV off.", "The magnetic order is undecided, since the lowest states are too close to rank with confidence. One of them has opposed spins and no net moment, and the values are for another.", "This is the lowest state found from 13 collinear starts. The list's distances and energies, per Eu, are from rougher runs with fewer k-points, on the structure relaxed from parallel spins. With the full k-points, and relaxed only where that promised a gain, the best other state lies 2.0 meV per Eu higher. The list leaves out further states, from +12.3 up.", "It is a half-metal, with its gap in the minority spin. r²SCAN puts europium's filled 4f states too high, which often closes a gap, and then makes its magnetic order and spin polarisation unreliable. In that functional the crystal's electrons nearly fill whole bands, so the real one may well be a semiconductor."]}}